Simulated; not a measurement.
{"material": "amorphous Mg₅₅Si₃₇Ti₈ oxynitride with 36% N", "family": "silicate, aluminate and oxynitride glasses", "design": {"Al": 0, "Mg": 55, "Sr": 0, "La": 0, "Y": 0, "Sc": 0, "Ta": 0, "Ti": 8, "nitrogen": 36}, "nominal_atomic_percent": {"Mg": 24.68, "Si": 16.6, "Ti": 3.59, "O": 35.28, "N": 19.85}, "method": "One small cell of this glass, which a learned potential quenched from the melt. r²SCAN in the DFT code relaxed the atoms without spin, in a cell whose volume the potential had set, and HSE06 was run on the result. A gap lies between a cell's highest filled and lowest empty levels at Γ, so tail and defect states count. The formation energy is from the elements' crystals and O₂ and N₂ molecules, with no correction. The quench is many orders of magnitude faster than any real melt's, and the glass has no hydrogen or pores, so a deposited film may be denser or lighter. This composition may crystallise, unmix or lose nitrogen when it is really melted.", "check_against_measurements": "None of these values has been checked against measurements.", "atoms_in_the_cell": {"Mg": 20, "N": 16, "O": 28, "Si": 13, "Ti": 3}, "shows_crystalline_order": false, "formation_energy_ev_per_atom": -2.24, "r2scan_gap_ev": 2.407, "hse06_gap_ev": 3.462, "relaxation": {"converged": true, "steps": 6, "energy_change_ev": -0.134, "largest_force_left_ev_per_angstrom": 0.035}, "structure_from_the_learned_potential": {"cubic_cell_side_angstrom": 9.802, "positions_angstrom": {"Mg": [[0.989, 6.756, 5.57], [7.772, 4.436, 7.169], [1.229, 3.98, 0.963], [8.343, 5.59, 0.291], [1.035, 1.25, 2.15], [2.462, 5.171, 3.559], [5.816, 4.96, 1.067], [3.259, 3.312, 8.993], [3.504, 9.709, 9.801], [3.818, 9.468, 2.936], [5.527, 9.682, 5.859], [9.506, 8.106, 8.353], [8.341, 0.901, 6.714], [8.733, 5.76, 3.291], [6.666, 7.785, 1.198], [3.465, 4.848, 6.309], [5.523, 6.317, 4.006], [0.867, 7.628, 2.28], [0.205, 3.123, 5.466], [8.167, 8.755, 3.506]], "N": [[0.584, 0.94, 5.941], [2.392, 1.056, 3.793], [5.977, 1.029, 7.528], [4.71, 1.09, 1.723], [2.096, 6.163, 7.263], [9.419, 2.592, 1.346], [2.742, 8.357, 1.626], [6.795, 6.505, 6.854], [4.199, 7.943, 7.036], [3.655, 6.17, 4.814], [9.543, 1.26, 8.557], [7.2, 1.241, 0.3], [3.21, 1.45, 8.098], [4.634, 1.885, 5.406], [1.747, 8.787, 8.421], [7.057, 2.151, 2.999]], "O": [[6.128, 4.503, 4.492], [2.439, 5.572, 1.582], [9.726, 6.211, 8.935], [7.796, 2.735, 5.979], [9.738, 4.68, 6.707], [4.559, 3.632, 0.653], [1.502, 4.089, 8.873], [8.67, 7.217, 1.756], [7.55, 6.971, 4.313], [3.706, 6.863, 9.353], [8.116, 3.71, 9.026], [4.955, 6.564, 1.946], [2.394, 2.374, 1.128], [0.774, 6.245, 3.725], [4.548, 3.639, 7.46], [4.714, 8.589, 4.452], [9.191, 3.766, 3.754], [2.289, 3.517, 5.19], [7.615, 4.624, 1.908], [6.55, 6.305, 9.628], [9.277, 7.62, 6.391], [2.129, 8.495, 5.206], [7.535, 8.761, 8.415], [0.26, 9.413, 3.431], [6.743, 9.322, 2.369], [7.42, 9.153, 5.552], [5.419, 8.951, 9.553], [3.77, 3.294, 3.177]], "Si": [[6.53, 0.214, 8.899], [4.589, 1.995, 7.194], [6.42, 1.031, 1.841], [1.3, 0.083, 4.68], [2.821, 7.503, 8.04], [8.608, 2.232, 9.626], [3.434, 6.869, 1.228], [8.317, 3.212, 2.498], [7.745, 7.526, 5.879], [0.836, 5.256, 7.959], [3.662, 7.724, 5.386], [3.235, 2.361, 4.481], [3.929, 2.561, 1.694]], "Ti": [[5.868, 7.337, 8.187], [1.38, 0.764, 7.758], [6.419, 2.834, 4.743]]}}, "structure_relaxed_by_dft": {"cubic_cell_side_angstrom": 9.802, "positions_angstrom": {"Mg": [[1.014, 6.778, 5.578], [7.778, 4.414, 7.19], [1.258, 3.959, 0.96], [8.339, 5.609, 0.299], [1.038, 1.223, 2.144], [2.446, 5.168, 3.595], [5.817, 4.933, 1.058], [3.256, 3.282, 8.963], [3.493, 9.674, 9.785], [3.824, 9.486, 2.945], [5.541, 9.702, 5.85], [9.511, 8.104, 8.328], [8.346, 0.919, 6.692], [8.731, 5.765, 3.312], [6.612, 7.801, 1.181], [3.488, 4.87, 6.315], [5.518, 6.319, 3.991], [0.879, 7.626, 2.308], [0.215, 3.115, 5.477], [8.192, 8.734, 3.448]], "N": [[0.585, 0.931, 5.95], [2.394, 1.067, 3.799], [5.988, 1.04, 7.53], [4.719, 1.095, 1.752], [2.078, 6.154, 7.257], [9.43, 2.608, 1.327], [2.745, 8.361, 1.648], [6.842, 6.533, 6.868], [4.2, 7.928, 7.05], [3.661, 6.18, 4.808], [9.51, 1.278, 8.536], [7.202, 1.232, 0.306], [3.193, 1.428, 8.044], [4.661, 1.919, 5.386], [1.734, 8.757, 8.426], [7.096, 2.151, 3.001]], "O": [[6.145, 4.504, 4.473], [2.395, 5.579, 1.614], [9.705, 6.202, 8.925], [7.78, 2.749, 5.953], [9.731, 4.645, 6.734], [4.529, 3.624, 0.655], [1.507, 4.087, 8.878], [8.664, 7.242, 1.775], [7.541, 6.99, 4.313], [3.685, 6.838, 9.378], [8.082, 3.718, 9.042], [4.938, 6.539, 1.948], [2.393, 2.318, 1.113], [0.765, 6.259, 3.752], [4.543, 3.64, 7.464], [4.703, 8.617, 4.475], [9.251, 3.772, 3.737], [2.295, 3.53, 5.202], [7.641, 4.636, 1.923], [6.543, 6.299, 9.63], [9.289, 7.632, 6.365], [2.136, 8.491, 5.194], [7.509, 8.747, 8.385], [0.284, 9.401, 3.424], [6.727, 9.312, 2.383], [7.428, 9.179, 5.542], [5.418, 8.965, 9.566], [3.734, 3.309, 3.165]], "Si": [[6.522, 0.218, 8.897], [4.595, 1.996, 7.189], [6.427, 1.029, 1.855], [1.312, 0.084, 4.688], [2.819, 7.478, 8.047], [8.591, 2.237, 9.619], [3.408, 6.864, 1.248], [8.348, 3.22, 2.501], [7.758, 7.563, 5.861], [0.83, 5.246, 7.968], [3.669, 7.728, 5.393], [3.233, 2.378, 4.484], [3.916, 2.549, 1.693]], "Ti": [[5.897, 7.325, 8.186], [1.368, 0.755, 7.766], [6.406, 2.836, 4.721]]}}, "run_times": ["a learned potential's quench at 7 K/ps in LAMMPS, 4 melts to a run, 4 runs (397 to 401 atoms): 4,176 to 4,391 s each on 4 vCPUs (AMD EPYC).", "a learned potential's quench of 6 small cells in LAMMPS (80 atoms): 273 s on 4 vCPUs (AMD EPYC).", "r²SCAN relaxation, 6 runs (80 to 81 atoms): 20 to 79 s each on 16 vCPUs (AMD EPYC).", "r²SCAN single point, 6 runs (80 to 81 atoms): 6 to 25 s each on 16 vCPUs (AMD EPYC, Intel Xeon).", "HSE06 single point, 6 runs (80 to 81 atoms): 13 to 39 s each on 16 vCPUs (AMD EPYC, Intel Xeon)."]}